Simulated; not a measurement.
{"formula": "Y4GeO8", "space_group": "Pnma", "property": "infrared spectrum", "method": {"name": "r²SCAN, from the harmonic vibrations at Γ and the Born charges", "program": "dft", "known_error": "In our tests of r²SCAN on 200 measured infrared and Raman lines of 41 crystals, half of the frequencies were within 1.6% and nine in ten within 7%, soft ones worst, but no intensity was compared with a measurement."}, "notes": ["By symmetry, the optical modes are 23Ag + 16B1g + 23B2g + 16B3g, seen in Raman spectra alone; 22B1u + 15B2u + 22B3u, seen in infrared spectra alone; and 16Au, seen in neither.", "Only a few kinds of bond are examined in naming a mode's motion, so it may also stretch others.", "The lines are at their harmonic, transverse frequencies. Stability away from Γ wasn't calculated. Intensities are areas, averaged over directions and for a mole of the formula as it's written. A relative one has the largest as 100, and is null where symmetry forbids the line. Brackets give the direction of the field that is absorbed. Only the main shares of the kinetic energy are given.", "The remaining notes are on the crystal's structure and ground state.", "The gap in r²SCAN is typically 20 to 30% too narrow, by our tests."], "structure": {"cell": {"a": 18.201, "b": 7.098, "c": 5.438}, "sites": [["Y", "4c", 0.0202, 0.25, 0.0251], ["Y", "4c", 0.2157, 0.25, 0.0289], ["Y", "8d", 0.0975, 0.0067, 0.531], ["Ge", "4c", 0.3205, 0.25, 0.491], ["O", "4c", 0.1215, 0.25, 0.2767], ["O", "4c", 0.1214, 0.25, 0.7764], ["O", "4c", 0.3356, 0.25, 0.8132], ["O", "4c", 0.4016, 0.25, 0.3114], ["O", "8d", 0.0095, 0.5258, 0.2575], ["O", "8d", 0.2261, 0.5557, 0.8645]], "relaxed_in": "r²SCAN", "starting_structure": "a guess, made by putting other elements into another crystal's structure, and relaxing or resizing it with learned potentials"}, "values": {"infrared_active_lines": 59, "strongest_line_cm-1": 338, "its_intensity_km_per_mol": 1705, "total_intensity_km_per_mol": 9813, "highest_polar_longitudinal_frequency_cm-1": 779, "lines": [{"frequency_cm-1": 34, "symmetry": "B2u (∥ b)", "relative_intensity": 0, "raman_active": false, "kinetic_energy": "Y 66%, O 32%"}, {"frequency_cm-1": 56, "symmetry": "B3u (∥ a)", "relative_intensity": 0, "raman_active": false, "kinetic_energy": "Y 79%, O 19%"}, {"frequency_cm-1": 58, "symmetry": "Au", "relative_intensity": null, "raman_active": false, "kinetic_energy": "Y 72%, O 22%"}, {"frequency_cm-1": 62, "symmetry": "Ag", "relative_intensity": null, "raman_active": true, "kinetic_energy": "Y 39%, O 35%, Ge 26%"}, {"frequency_cm-1": 70, "symmetry": "B1u (∥ c)", "relative_intensity": 2, "raman_active": false, "kinetic_energy": "Y 51%, O 35%"}, {"frequency_cm-1": 70, "symmetry": "Au", "relative_intensity": null, "raman_active": false, "kinetic_energy": "Y 60%, O 39%"}, {"frequency_cm-1": 71, "symmetry": "B3g", "relative_intensity": null, "raman_active": true, "kinetic_energy": "Y 58%, Ge 22%, O 20%"}, {"frequency_cm-1": 99, "symmetry": "B1g", "relative_intensity": null, "raman_active": true, "kinetic_energy": "O 42%, Y 41%, Ge 18%"}, {"frequency_cm-1": 106, "symmetry": "B1u (∥ c)", "relative_intensity": 3, "raman_active": false, "kinetic_energy": "Y 59%, O 32%"}, {"frequency_cm-1": 110, "symmetry": "Ag", "relative_intensity": null, "raman_active": true, "kinetic_energy": "Y 43%, O 37%, Ge 20%"}, {"frequency_cm-1": 114, "symmetry": "B1g", "relative_intensity": null, "raman_active": true, "kinetic_energy": "Y 47%, O 46%"}, {"frequency_cm-1": 119, "symmetry": "B2g", "relative_intensity": null, "raman_active": true, "kinetic_energy": "Y 65%, Ge 18%, O 17%"}, {"frequency_cm-1": 120, "symmetry": "B2u (∥ b)", "relative_intensity": 0, "raman_active": false, "kinetic_energy": "Y 77%"}, {"frequency_cm-1": 124, "symmetry": "B2g", "relative_intensity": null, "raman_active": true, "kinetic_energy": "Y 53%, O 24%, Ge 22%"}, {"frequency_cm-1": 126, "symmetry": "B3u (∥ a)", "relative_intensity": 11, "raman_active": false, "kinetic_energy": "Y 49%, O 26%, Ge 25%"}, {"frequency_cm-1": 127, "symmetry": "Au", "relative_intensity": null, "raman_active": false, "kinetic_energy": "Y 55%, O 40%"}, {"frequency_cm-1": 138, "symmetry": "Au", "relative_intensity": null, "raman_active": false, "kinetic_energy": "Y 56%, Ge 33%"}, {"frequency_cm-1": 139, "symmetry": "B3g", "relative_intensity": null, "raman_active": true, "kinetic_energy": "Y 67%, O 26%"}, {"frequency_cm-1": 148, "symmetry": "B1g", "relative_intensity": null, "raman_active": true, "kinetic_energy": "Y 89%"}, {"frequency_cm-1": 153, "symmetry": "B3g", "relative_intensity": null, "raman_active": true, "kinetic_energy": "Y 94%"}, {"frequency_cm-1": 154, "symmetry": "B3u (∥ a)", "relative_intensity": 0, "raman_active": false, "kinetic_energy": "Y 60%, Ge 27%"}, {"frequency_cm-1": 154, "symmetry": "B2g", "relative_intensity": null, "raman_active": true, "kinetic_energy": "Y 57%, Ge 27%, O 16%"}, {"frequency_cm-1": 156, "symmetry": "Ag", "relative_intensity": null, "raman_active": true, "kinetic_energy": "Y 62%, Ge 19%, O 19%"}, {"frequency_cm-1": 157, "symmetry": "B1u (∥ c)", "relative_intensity": 0, "raman_active": false, "kinetic_energy": "Ge 43%, Y 34%, O 23%"}, {"frequency_cm-1": 158, "symmetry": "B2u (∥ b)", "relative_intensity": 0, "raman_active": false, "kinetic_energy": "Y 85%"}, {"frequency_cm-1": 160, "symmetry": "B3g", "relative_intensity": null, "raman_active": true, "kinetic_energy": "Y 92%"}, {"frequency_cm-1": 165, "symmetry": "B1g", "relative_intensity": null, "raman_active": true, "kinetic_energy": "Y 80%"}, {"frequency_cm-1": 168, "symmetry": "B1u (∥ c)", "relative_intensity": 0, "raman_active": false, "kinetic_energy": "Y 92%"}, {"frequency_cm-1": 169, "symmetry": "B2g", "relative_intensity": null, "raman_active": true, "kinetic_energy": "Y 67%, Ge 22%"}, {"frequency_cm-1": 171, "symmetry": "Au", "relative_intensity": null, "raman_active": false, "kinetic_energy": "Y 74%, O 24%"}, {"frequency_cm-1": 174, "symmetry": "B2u (∥ b)", "relative_intensity": 1, "raman_active": false, "kinetic_energy": "Y 96%"}, {"frequency_cm-1": 174, "symmetry": "B1g", "relative_intensity": null, "raman_active": true, "kinetic_energy": "Y 68%, O 28%"}, {"frequency_cm-1": 175, "symmetry": "Au", "relative_intensity": null, "raman_active": false, "kinetic_energy": "Y 78%, O 22%"}, {"frequency_cm-1": 178, "symmetry": "Ag", "relative_intensity": null, "raman_active": true, "kinetic_energy": "Y 76%"}, {"frequency_cm-1": 187, "symmetry": "B2g", "relative_intensity": null, "raman_active": true, "kinetic_energy": "Y 77%"}, {"frequency_cm-1": 187, "symmetry": "Ag", "relative_intensity": null, "raman_active": true, "kinetic_energy": "Y 77%"}, {"frequency_cm-1": 190, "symmetry": "B1u (∥ c)", "relative_intensity": 12, "raman_active": false, "kinetic_energy": "Y 62%, O 22%, Ge 16%"}, {"frequency_cm-1": 195, "symmetry": "Ag", "relative_intensity": null, "raman_active": true, "kinetic_energy": "Y 72%, Ge 17%"}, {"frequency_cm-1": 199, "symmetry": "B3g", "relative_intensity": null, "raman_active": true, "kinetic_energy": "Y 52%, O 26%, Ge 22%"}, {"frequency_cm-1": 199, "symmetry": "B3u (∥ a)", "relative_intensity": 1, "raman_active": false, "kinetic_energy": "Y 61%, Ge 20%, O 19%"}, {"frequency_cm-1": 201, "symmetry": "B2u (∥ b)", "relative_intensity": 8, "raman_active": false, "kinetic_energy": "Y 42%, Ge 34%, O 24%"}, {"frequency_cm-1": 206, "symmetry": "B2g", "relative_intensity": null, "raman_active": true, "kinetic_energy": "Y 78%"}, {"frequency_cm-1": 207, "symmetry": "B3u (∥ a)", "relative_intensity": 3, "raman_active": false, "kinetic_energy": "Y 48%, Ge 30%, O 23%"}, {"frequency_cm-1": 213, "symmetry": "Ag", "relative_intensity": null, "raman_active": true, "kinetic_energy": "Y 73%, O 19%"}, {"frequency_cm-1": 214, "symmetry": "B1u (∥ c)", "relative_intensity": 0, "raman_active": false, "kinetic_energy": "Y 82%"}, {"frequency_cm-1": 216, "symmetry": "B1g", "relative_intensity": null, "raman_active": true, "kinetic_energy": "Y 48%, O 28%, Ge 25%"}, {"frequency_cm-1": 217, "symmetry": "B3g", "relative_intensity": null, "raman_active": true, "kinetic_energy": "O 50%, Y 36%"}, {"frequency_cm-1": 219, "symmetry": "Ag", "relative_intensity": null, "raman_active": true, "kinetic_energy": "Y 93%"}, {"frequency_cm-1": 221, "symmetry": "B3u (∥ a)", "relative_intensity": 0, "raman_active": false, "kinetic_energy": "Y 88%"}, {"frequency_cm-1": 223, "symmetry": "Au", "relative_intensity": null, "raman_active": false, "kinetic_energy": "Y 40%, O 36%, Ge 23%"}, {"frequency_cm-1": 229, "symmetry": "B2u (∥ b)", "relative_intensity": 4, "raman_active": false, "kinetic_energy": "O 71%, Y 26%", "motion": "turns GeO₄ groups"}, {"frequency_cm-1": 233, "symmetry": "B2g", "relative_intensity": null, "raman_active": true, "kinetic_energy": "Y 73%"}, {"frequency_cm-1": 245, "symmetry": "B2g", "relative_intensity": null, "raman_active": true, "kinetic_energy": "Y 75%"}, {"frequency_cm-1": 247, "symmetry": "B1u (∥ c)", "relative_intensity": 0, "raman_active": false, "kinetic_energy": "O 47%, Y 36%, Ge 17%"}, {"frequency_cm-1": 256, "symmetry": "B1g", "relative_intensity": null, "raman_active": true, "kinetic_energy": "O 85%", "motion": "turns GeO₄ groups"}, {"frequency_cm-1": 258, "symmetry": "Au", "relative_intensity": null, "raman_active": false, "kinetic_energy": "O 79%, Y 18%", "motion": "turns GeO₄ groups"}, {"frequency_cm-1": 262, "symmetry": "B3u (∥ a)", "relative_intensity": 6, "raman_active": false, "kinetic_energy": "Y 84%"}, {"frequency_cm-1": 269, "symmetry": "B1g", "relative_intensity": null, "raman_active": true, "kinetic_energy": "Y 83%, O 16%"}, {"frequency_cm-1": 271, "symmetry": "B3g", "relative_intensity": null, "raman_active": true, "kinetic_energy": "Y 63%, O 37%"}, {"frequency_cm-1": 274, "symmetry": "B1u (∥ c)", "relative_intensity": 0, "raman_active": false, "kinetic_energy": "Y 81%, O 17%"}, {"frequency_cm-1": 279, "symmetry": "Ag", "relative_intensity": null, "raman_active": true, "kinetic_energy": "O 53%, Y 36%"}, {"frequency_cm-1": 280, "symmetry": "B3u (∥ a)", "relative_intensity": 3, "raman_active": false, "kinetic_energy": "Y 61%, O 37%"}, {"frequency_cm-1": 287, "symmetry": "B3g", "relative_intensity": null, "raman_active": true, "kinetic_energy": "O 87%", "motion": "turns GeO₄ groups"}, {"frequency_cm-1": 293, "symmetry": "B2u (∥ b)", "relative_intensity": 8, "raman_active": false, "kinetic_energy": "O 92%", "motion": "turns GeO₄ groups"}, {"frequency_cm-1": 294, "symmetry": "B1u (∥ c)", "relative_intensity": 3, "raman_active": false, "kinetic_energy": "Y 59%, O 40%"}, {"frequency_cm-1": 294, "symmetry": "B2g", "relative_intensity": null, "raman_active": true, "kinetic_energy": "Y 69%, O 26%"}, {"frequency_cm-1": 298, "symmetry": "Ag", "relative_intensity": null, "raman_active": true, "kinetic_energy": "Y 85%"}, {"frequency_cm-1": 299, "symmetry": "B1g", "relative_intensity": null, "raman_active": true, "kinetic_energy": "O 89%", "motion": "stretches Y–O"}, {"frequency_cm-1": 304, "symmetry": "B3u (∥ a)", "relative_intensity": 0, "raman_active": false, "kinetic_energy": "O 83%, Y 16%", "motion": "stretches Y–O"}, {"frequency_cm-1": 306, "symmetry": "B2g", "relative_intensity": null, "raman_active": true, "kinetic_energy": "O 69%, Y 31%"}, {"frequency_cm-1": 307, "symmetry": "Au", "relative_intensity": null, "raman_active": false, "kinetic_energy": "O 84%, Y 15%", "motion": "stretches Y–O"}, {"frequency_cm-1": 309, "symmetry": "Ag", "relative_intensity": null, "raman_active": true, "kinetic_energy": "O 90%", "motion": "stretches Y–O"}, {"frequency_cm-1": 309, "symmetry": "B3g", "relative_intensity": null, "raman_active": true, "kinetic_energy": "O 95%", "motion": "stretches Y–O"}, {"frequency_cm-1": 309, "symmetry": "B3u (∥ a)", "relative_intensity": 17, "raman_active": false, "kinetic_energy": "O 62%, Y 34%"}, {"frequency_cm-1": 312, "symmetry": "B2u (∥ b)", "relative_intensity": 9, "raman_active": false, "kinetic_energy": "O 88%", "motion": "stretches Y–O"}, {"frequency_cm-1": 314, "symmetry": "B2g", "relative_intensity": null, "raman_active": true, "kinetic_energy": "O 81%, Y 18%", "motion": "stretches Y–O"}, {"frequency_cm-1": 320, "symmetry": "B1u (∥ c)", "relative_intensity": 4, "raman_active": false, "kinetic_energy": "O 76%, Y 23%", "motion": "stretches Y–O"}, {"frequency_cm-1": 331, "symmetry": "Ag", "relative_intensity": null, "raman_active": true, "kinetic_energy": "O 86%", "motion": "stretches Y–O"}, {"frequency_cm-1": 332, "symmetry": "Au", "relative_intensity": null, "raman_active": false, "kinetic_energy": "O 94%", "motion": "stretches Y–O"}, {"frequency_cm-1": 334, "symmetry": "B3u (∥ a)", "relative_intensity": 21, "raman_active": false, "kinetic_energy": "O 81%", "motion": "stretches Y–O"}, {"frequency_cm-1": 334, "symmetry": "B2u (∥ b)", "relative_intensity": 21, "raman_active": false, "kinetic_energy": "O 92%", "motion": "stretches Y–O"}, {"frequency_cm-1": 338, "symmetry": "B1u (∥ c)", "relative_intensity": 100, "raman_active": false, "kinetic_energy": "O 85%", "motion": "stretches Y–O"}, {"frequency_cm-1": 340, "symmetry": "B3g", "relative_intensity": null, "raman_active": true, "kinetic_energy": "O 92%", "motion": "stretches Y–O"}, {"frequency_cm-1": 343, "symmetry": "B2g", "relative_intensity": null, "raman_active": true, "kinetic_energy": "O 95%", "motion": "stretches Y–O"}, {"frequency_cm-1": 343, "symmetry": "B1g", "relative_intensity": null, "raman_active": true, "kinetic_energy": "O 98%", "motion": "stretches Y–O"}, {"frequency_cm-1": 344, "symmetry": "Au", "relative_intensity": null, "raman_active": false, "kinetic_energy": "O 89%", "motion": "stretches Y–O"}, {"frequency_cm-1": 346, "symmetry": "B1u (∥ c)", "relative_intensity": 2, "raman_active": false, "kinetic_energy": "O 84%", "motion": "bends GeO₄ groups"}, {"frequency_cm-1": 348, "symmetry": "B2u (∥ b)", "relative_intensity": 58, "raman_active": false, "kinetic_energy": "O 87%", "motion": "bends GeO₄ groups"}, {"frequency_cm-1": 352, "symmetry": "B3u (∥ a)", "relative_intensity": 31, "raman_active": false, "kinetic_energy": "O 83%", "motion": "stretches Y–O"}, {"frequency_cm-1": 352, "symmetry": "B1g", "relative_intensity": null, "raman_active": true, "kinetic_energy": "O 89%", "motion": "stretches Y–O"}, {"frequency_cm-1": 354, "symmetry": "B3g", "relative_intensity": null, "raman_active": true, "kinetic_energy": "O 87%", "motion": "bends GeO₄ groups"}, {"frequency_cm-1": 355, "symmetry": "B2g", "relative_intensity": null, "raman_active": true, "kinetic_energy": "O 94%", "motion": "stretches Y–O"}, {"frequency_cm-1": 360, "symmetry": "Ag", "relative_intensity": null, "raman_active": true, "kinetic_energy": "O 95%", "motion": "stretches Y–O"}, {"frequency_cm-1": 367, "symmetry": "B3u (∥ a)", "relative_intensity": 25, "raman_active": false, "kinetic_energy": "O 92%", "motion": "stretches Y–O"}, {"frequency_cm-1": 370, "symmetry": "B1u (∥ c)", "relative_intensity": 10, "raman_active": false, "kinetic_energy": "O 85%", "motion": "bends GeO₄ groups"}, {"frequency_cm-1": 380, "symmetry": "Ag", "relative_intensity": null, "raman_active": true, "kinetic_energy": "O 80%, Ge 16%"}, {"frequency_cm-1": 382, "symmetry": "B2u (∥ b)", "relative_intensity": 0, "raman_active": false, "kinetic_energy": "O 98%", "motion": "stretches Y–O"}, {"frequency_cm-1": 384, "symmetry": "Au", "relative_intensity": null, "raman_active": false, "kinetic_energy": "O 95%", "motion": "stretches Y–O"}, {"frequency_cm-1": 385, "symmetry": "Ag", "relative_intensity": null, "raman_active": true, "kinetic_energy": "O 94%", "motion": "stretches Y–O"}, {"frequency_cm-1": 395, "symmetry": "B2u (∥ b)", "relative_intensity": 39, "raman_active": false, "kinetic_energy": "O 91%", "motion": "stretches Y–O"}, {"frequency_cm-1": 397, "symmetry": "Au", "relative_intensity": null, "raman_active": false, "kinetic_energy": "O 93%", "motion": "stretches Y–O"}, {"frequency_cm-1": 397, "symmetry": "B2g", "relative_intensity": null, "raman_active": true, "kinetic_energy": "O 96%", "motion": "stretches Y–O"}, {"frequency_cm-1": 398, "symmetry": "B3g", "relative_intensity": null, "raman_active": true, "kinetic_energy": "O 93%", "motion": "stretches Y–O"}, {"frequency_cm-1": 399, "symmetry": "B1u (∥ c)", "relative_intensity": 21, "raman_active": false, "kinetic_energy": "O 80%, Ge 17%", "motion": "bends GeO₄ groups"}, {"frequency_cm-1": 400, "symmetry": "B1g", "relative_intensity": null, "raman_active": true, "kinetic_energy": "O 92%", "motion": "stretches Y–O"}, {"frequency_cm-1": 407, "symmetry": "B2u (∥ b)", "relative_intensity": 1, "raman_active": false, "kinetic_energy": "O 93%", "motion": "stretches Y–O"}, {"frequency_cm-1": 410, "symmetry": "Au", "relative_intensity": null, "raman_active": false, "kinetic_energy": "O 93%", "motion": "stretches Y–O"}, {"frequency_cm-1": 413, "symmetry": "B2g", "relative_intensity": null, "raman_active": true, "kinetic_energy": "O 75%, Ge 21%", "motion": "bends GeO₄ groups"}, {"frequency_cm-1": 416, "symmetry": "Ag", "relative_intensity": null, "raman_active": true, "kinetic_energy": "O 79%, Ge 18%", "motion": "bends GeO₄ groups"}, {"frequency_cm-1": 419, "symmetry": "B3u (∥ a)", "relative_intensity": 0, "raman_active": false, "kinetic_energy": "O 88%", "motion": "stretches Y–O"}, {"frequency_cm-1": 432, "symmetry": "B3u (∥ a)", "relative_intensity": 7, "raman_active": false, "kinetic_energy": "O 89%", "motion": "stretches Y–O"}, {"frequency_cm-1": 434, "symmetry": "B3g", "relative_intensity": null, "raman_active": true, "kinetic_energy": "O 99%", "motion": "stretches Y–O"}, {"frequency_cm-1": 435, "symmetry": "B1g", "relative_intensity": null, "raman_active": true, "kinetic_energy": "O 99%", "motion": "stretches Y–O"}, {"frequency_cm-1": 437, "symmetry": "B1u (∥ c)", "relative_intensity": 20, "raman_active": false, "kinetic_energy": "O 96%", "motion": "stretches Y–O"}, {"frequency_cm-1": 448, "symmetry": "B1u (∥ c)", "relative_intensity": 6, "raman_active": false, "kinetic_energy": "O 90%", "motion": "stretches Y–O"}, {"frequency_cm-1": 450, "symmetry": "B3u (∥ a)", "relative_intensity": 9, "raman_active": false, "kinetic_energy": "O 89%", "motion": "stretches Y–O"}, {"frequency_cm-1": 463, "symmetry": "B2g", "relative_intensity": null, "raman_active": true, "kinetic_energy": "O 99%", "motion": "stretches Y–O"}, {"frequency_cm-1": 464, "symmetry": "Ag", "relative_intensity": null, "raman_active": true, "kinetic_energy": "O 98%", "motion": "stretches Y–O"}, {"frequency_cm-1": 491, "symmetry": "B2g", "relative_intensity": null, "raman_active": true, "kinetic_energy": "O 88%", "motion": "bends GeO₄ groups"}, {"frequency_cm-1": 493, "symmetry": "B2g", "relative_intensity": null, "raman_active": true, "kinetic_energy": "O 94%", "motion": "stretches Y–O"}, {"frequency_cm-1": 494, "symmetry": "Ag", "relative_intensity": null, "raman_active": true, "kinetic_energy": "O 95%", "motion": "stretches Y–O"}, {"frequency_cm-1": 501, "symmetry": "B3g", "relative_intensity": null, "raman_active": true, "kinetic_energy": "O 94%", "motion": "stretches Y–O"}, {"frequency_cm-1": 502, "symmetry": "B1g", "relative_intensity": null, "raman_active": true, "kinetic_energy": "O 94%", "motion": "stretches Y–O"}, {"frequency_cm-1": 523, "symmetry": "B3u (∥ a)", "relative_intensity": 12, "raman_active": false, "kinetic_energy": "O 92%", "motion": "stretches Y–O"}, {"frequency_cm-1": 553, "symmetry": "B1u (∥ c)", "relative_intensity": 0, "raman_active": false, "kinetic_energy": "O 94%", "motion": "stretches Y–O"}, {"frequency_cm-1": 565, "symmetry": "B2u (∥ b)", "relative_intensity": 0, "raman_active": false, "kinetic_energy": "O 97%", "motion": "stretches Y–O"}, {"frequency_cm-1": 566, "symmetry": "B3g", "relative_intensity": null, "raman_active": true, "kinetic_energy": "O 98%", "motion": "stretches Y–O"}, {"frequency_cm-1": 566, "symmetry": "B1g", "relative_intensity": null, "raman_active": true, "kinetic_energy": "O 98%", "motion": "stretches Y–O"}, {"frequency_cm-1": 566, "symmetry": "Au", "relative_intensity": null, "raman_active": false, "kinetic_energy": "O 97%", "motion": "stretches Y–O"}, {"frequency_cm-1": 574, "symmetry": "B3u (∥ a)", "relative_intensity": 6, "raman_active": false, "kinetic_energy": "O 94%", "motion": "stretches Y–O"}, {"frequency_cm-1": 584, "symmetry": "Ag", "relative_intensity": null, "raman_active": true, "kinetic_energy": "O 96%", "motion": "stretches Y–O"}, {"frequency_cm-1": 586, "symmetry": "B2g", "relative_intensity": null, "raman_active": true, "kinetic_energy": "O 95%", "motion": "stretches Y–O"}, {"frequency_cm-1": 596, "symmetry": "B1u (∥ c)", "relative_intensity": 0, "raman_active": false, "kinetic_energy": "O 90%", "motion": "stretches Y–O"}, {"frequency_cm-1": 615, "symmetry": "B3u (∥ a)", "relative_intensity": 0, "raman_active": false, "kinetic_energy": "O 94%", "motion": "stretches Y–O"}, {"frequency_cm-1": 618, "symmetry": "B2g", "relative_intensity": null, "raman_active": true, "kinetic_energy": "O 96%", "motion": "stretches Y–O"}, {"frequency_cm-1": 619, "symmetry": "B1u (∥ c)", "relative_intensity": 0, "raman_active": false, "kinetic_energy": "O 94%", "motion": "stretches Y–O"}, {"frequency_cm-1": 619, "symmetry": "Ag", "relative_intensity": null, "raman_active": true, "kinetic_energy": "O 98%", "motion": "stretches Y–O"}, {"frequency_cm-1": 672, "symmetry": "Ag", "relative_intensity": null, "raman_active": true, "kinetic_energy": "O 87%", "motion": "stretches Ge–O antisymmetrically"}, {"frequency_cm-1": 672, "symmetry": "B1u (∥ c)", "relative_intensity": 27, "raman_active": false, "kinetic_energy": "O 87%", "motion": "stretches Ge–O antisymmetrically"}, {"frequency_cm-1": 674, "symmetry": "B3u (∥ a)", "relative_intensity": 0, "raman_active": false, "kinetic_energy": "O 88%", "motion": "stretches Ge–O antisymmetrically"}, {"frequency_cm-1": 675, "symmetry": "B2g", "relative_intensity": null, "raman_active": true, "kinetic_energy": "O 89%", "motion": "stretches Ge–O"}, {"frequency_cm-1": 705, "symmetry": "B2u (∥ b)", "relative_intensity": 30, "raman_active": false, "kinetic_energy": "O 84%, Ge 16%", "motion": "stretches Ge–O antisymmetrically"}, {"frequency_cm-1": 705, "symmetry": "B3g", "relative_intensity": null, "raman_active": true, "kinetic_energy": "O 84%, Ge 16%", "motion": "stretches Ge–O antisymmetrically"}, {"frequency_cm-1": 716, "symmetry": "B3u (∥ a)", "relative_intensity": 23, "raman_active": false, "kinetic_energy": "O 88%", "motion": "stretches Ge–O antisymmetrically"}, {"frequency_cm-1": 724, "symmetry": "Au", "relative_intensity": null, "raman_active": false, "kinetic_energy": "O 81%, Ge 19%", "motion": "stretches Ge–O antisymmetrically"}, {"frequency_cm-1": 724, "symmetry": "B1g", "relative_intensity": null, "raman_active": true, "kinetic_energy": "O 81%, Ge 19%", "motion": "stretches Ge–O antisymmetrically"}, {"frequency_cm-1": 739, "symmetry": "Ag", "relative_intensity": null, "raman_active": true, "kinetic_energy": "O 84%", "motion": "stretches Ge–O antisymmetrically"}, {"frequency_cm-1": 745, "symmetry": "B1u (∥ c)", "relative_intensity": 0, "raman_active": false, "kinetic_energy": "O 84%", "motion": "stretches Ge–O antisymmetrically"}, {"frequency_cm-1": 750, "symmetry": "B2g", "relative_intensity": null, "raman_active": true, "kinetic_energy": "O 86%", "motion": "stretches Ge–O antisymmetrically"}, {"frequency_cm-1": 767, "symmetry": "Ag", "relative_intensity": null, "raman_active": true, "kinetic_energy": "O 95%", "motion": "stretches Ge–O"}, {"frequency_cm-1": 768, "symmetry": "B1u (∥ c)", "relative_intensity": 4, "raman_active": false, "kinetic_energy": "O 95%", "motion": "stretches Ge–O"}, {"frequency_cm-1": 779, "symmetry": "B3u (∥ a)", "relative_intensity": 0, "raman_active": false, "kinetic_energy": "O 94%", "motion": "stretches Ge–O"}, {"frequency_cm-1": 779, "symmetry": "B2g", "relative_intensity": null, "raman_active": true, "kinetic_energy": "O 93%", "motion": "stretches Ge–O"}]}, "ground_state": {"method": "r²SCAN", "program": "dft", "energy_above_hull_meV_per_atom": 0, "magnetic_order": "none"}, "notes_on_the_results": {"notes": ["The Born charges, as means over directions and each element's atoms, are 3.69 for Y, 3.18 for Ge and −2.24 for O. A line's dipole needn't follow from the mean Born charges, since their principal values run from −2.95 to −1.58 for O."]}, "run_times": {"this_property": ["r²SCAN DFPT Γ-point phonons, permittivity and Born charges with their ground state (52 atoms, 16 k-points, further k-points of its own for the field's response): 5.3 min on 16 vCPUs (Intel Xeon)."]}}